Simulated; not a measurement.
{"material": "Fm-3m NdSe(100) on P-4m2 HgCdTe₂(001) [zincblende (100)]", "family": "metals on semiconductors and insulators", "design": {"substrate": "HgCdTe2", "film": "NdSe", "fit": 1}, "method": "One abrupt interface between two stoichiometric slabs in vacuum, at 0 K, with the film strained to the substrate. Indices are on the axes of each space group's standard setting. Each crystal was relaxed beforehand in r²SCAN+rVV10 in VASP. The learned potential PET-MAD ranked its faces and endings, and with D3 chose the arrangement, and but for magnetic metals and some other magnets set the film's thinning and inner displacements and each slab's far face, which DFT holds as they are. r²SCAN+rVV10 in our DFT code (PAW, 480 eV, dipole correction) relaxed up to 6 Å on each side of the interface, and the same atoms of each slab alone, for up to three pairs of endings. The values are those of the pair with the highest work of separation less the cost of its two cuts, which is the potential's less what the bare slabs gain in DFT. Band edges are those of the unstrained bulk crystals in HSE06, plus any spin–orbit shift from r²SCAN in VASP, lined up by the atoms' potentials in each slab's middle, and followed to the interface along any field there.", "check_against_measurements": {"summary": "The barriers were compared with published measurements on 249 pairs, whatever face was measured and with a pair's two barriers related by its measured gap, and were 0.45 eV off for electrons and 0.53 for holes (root mean square), with the largest misses on wide gaps. Their differences between two substrates under one metal beat predicting none, though for electrons only narrowly without the gaps of over 5 eV, but those between two metals on one substrate didn't: they were 0.44 eV off against 0.38, though 70% of those measured at 0.2 eV or more had the right sign. The works were compared with those of 62 pairs, mostly from liquid drops on ceramics or glass and then raised by 28% (the median by which the solid metals' calculated surface energies exceed their liquids' measured surface tensions), and were 0.76 J/m² too high on average, most of all on nitrides, SiC and diamond, and their differences were worse than predicting none (1.04 against 0.54 J/m²). The dipole is unchecked. Where two metals' barriers were calculated to differ by 0.65 eV or more, the measured difference was typically a third of that, so a ranking of metals is the calculation's, and may not hold in real contacts. The 25 electron barriers that were calculated at 0.6 eV or less, with 1.5 eV or more for holes, were 0.5 eV too low on average. About a fifth of the library was added after this comparison: most of its magnets, ordered alloys and semimetals, every crystal of over 24 atoms, and those with Pr, Nd or a noble gas. Eleven electron barriers with those metals, seven of them Cr's, were then 0.77 eV off, or 0.43 without Cr on BN, which was 2.2 eV too low. Three more were stopped unfinished.", "properties": {"electron barrier": {"bar": "missed, with an error in a change of substrate of 0.63 eV, against a bar of 0.40 and 1.31 for predicting no change", "least_change_taken_as_resolved": "0.65 eV"}, "hole barrier": {"bar": "missed, with an error in a change of substrate of 0.80 eV, against a bar of 0.40 and 1.71 for predicting no change", "least_change_taken_as_resolved": "0.8 eV"}}, "failed": {"a barrier's change between two metals on one substrate": "an error of 0.44 eV, against a bar of 0.40 and 0.38 for predicting no change", "work of separation": "an error in a change of 1.04 J/m², against a bar of 0.45 and 0.54 for predicting no change"}}, "warnings": ["Spin–orbit coupling may close or invert HgCdTe₂'s gap, which these edges don't allow for, so they may be out by a few tenths of an eV.", "Under this face, HgCdTe₂'s ordered cell has planes with unlike shares of Hg and Cd, where a random alloy's are alike. So its bare levels and the values belong to this ordering and ending, and needn't be the alloy's.", "The 4f electrons of Nd are held in the core, as for a trivalent atom, by pslibrary's PAW files with an added f projector that was set by agreement with VASP.", "HgCdTe₂ is a small ordered cell, which stands for a crystal whose mixed atoms are usually disordered. Its gap and band edges may differ from a random one's by a few tenths of an eV.", "Nothing tests how far the two crystals would react in time, or whether this interface could be grown. Other faces, endings or oxygen contents can give very different values."], "caution": "Some of these results are doubtful; see the notes after them.", "substrate": {"formula": "HgCdTe2", "space_group": "P-4m2", "lattice_lengths_A": [4.609, 4.609, 6.555], "face": "(001)", "cells_in_the_ending": 2, "outer_planes_before_relaxing": "Hg, Te₂ at 1.6 Å", "on_the_relaxed_bare_face": "each element's outermost atom lies at a depth of 0.0 Å for Hg, 0.1 Å for Te and 1.8 Å for Cd", "hse06_gap_eV": 0.43, "r2scan_rvv10_gap_without_spin_orbit_coupling_eV": 0.29, "spin_orbit_coupling_included": true, "bare_ionisation_energy_eV": 5.04, "bare_electron_affinity_eV": 4.6}, "film": {"formula": "NdSe", "space_group": "Fm-3m", "lattice_lengths_A": [5.956, 5.956, 5.956], "face": "(100)", "cells_in_the_ending": 1, "outer_planes_before_relaxing": "NdSe, NdSe at 3.0 Å", "on_the_relaxed_bare_face": "each element's outermost atom lies at a depth of 0.0 Å for Se and 0.5 Å for Nd", "note": "The lattice lengths are the unstrained crystal's, and the bare levels the strained film's.", "bare_work_function_eV": 2.74}, "fit": "5 cells of NdSe(100) on 4 of HgCdTe₂(001), with [031] along [010], in 85.0 Å² and 104 atoms; the film is strained by −2.1% and −2.1% in the plane and +0.6% along its normal", "values": {"electron_barrier_eV": -0.57, "hole_barrier_eV": 1.0, "work_of_separation_J_per_m2": 1.04, "shortest_distance_across_A": 3.07, "interface_dipole_eV": -1.3}, "standard_errors": {"electron_barrier_eV": 0.57, "hole_barrier_eV": 0.57, "interface_dipole_eV": 0.57}, "definitions": {"electron_barrier_eV": "The substrate's conduction edge less the Fermi level.", "hole_barrier_eV": "The Fermi level less the substrate's valence edge.", "work_of_separation_J_per_m2": "The energy to part the interface into two relaxed slabs, with the film still strained.", "shortest_distance_across_A": "The shortest distance between an atom of the substrate and one of the film.", "interface_dipole_eV": "How far joining raises the film's levels against the substrate's, from where a common vacuum level puts them.", "standard_errors": "Rough allowances for tied endings, a field in a slab, charge in r²SCAN's bands or a semimetal's gap on the k-mesh. They aren't statistical, and leave out the method's own error."}, "search": ["the learned potential PET-MAD, with D3's dispersion, relaxed 32 placings, and has a work of separation of 1.17 J/m² for this one", "HgCdTe₂(001) is made neutral by a partly filled outer plane, and ends, before relaxing and in 2 cells of its face, in Hg, Te₂ at 1.6 Å", "NdSe ends, before relaxing and in one cell of its face, in NdSe, NdSe at 3.0 Å", "HgCdTe₂'s indices are on its ordered cell's axes, and its (001) is the (100) face of its parent zincblende", "the potential has no spin, and was given La in place of Nd"], "other_endings": [], "bonding": "shortest distance across 3.07 Å (Nd–Hg, the film's atom first); contacts within 1.17 times their covalent radii and 0.7 Å of both atoms' shortest: Nd–Hg 4.7 per nm² at 3.07–3.26 Å, Nd–Te 9.4 per nm² at 3.24–3.82 Å", "structure": {"cell_A": [[0.0, 9.218, 0.0], [-9.218, 0.0, 0.0], [0.0, 0.0, 50.4]], "symbols": "Hg Te Te Cd Cd Te Te Hg Hg Te Te Cd Cd Te Te Hg Hg Te Te Cd Cd Te Te Hg Hg Te Te Cd Cd Te Te Hg Hg Te Te Cd Cd Te Te Hg Hg Te Te Cd Cd Te Te Hg Hg Te Te Cd Cd Te Te Hg Hg Te Te Cd Cd Te Te Hg Nd Se Nd Se Nd Se Nd Se Nd Se Nd Se Nd Se Nd Se Nd Se Nd Se Nd Se Nd Se Nd Se Nd Se Nd Se Nd Se Nd Se Nd Se Nd Se Nd Se", "substrate_atoms": 64, "positions_from_the_learned_potential_A": [[-9.22, 0.0, 7.28], [-9.22, 6.58, 7.38], [-0.0, 2.63, 7.4], [-6.91, 2.3, 9.09], [-6.92, 6.9, 9.09], [-6.9, 4.6, 10.72], [-2.32, 4.6, 10.72], [0.0, 0.0, 12.37], [0.0, 4.61, 12.37], [-0.0, 6.91, 14.01], [0.0, 2.3, 14.01], [-6.91, 2.3, 15.65], [-6.91, 6.91, 15.65], [-6.91, 4.61, 17.28], [-2.3, 4.61, 17.28], [0.0, 0.0, 18.92], [0.0, 4.61, 18.92], [-0.0, 6.91, 20.57], [0.0, 2.3, 20.57], [-6.91, 2.3, 22.2], [-6.91, 6.91, 22.2], [-6.91, 4.61, 23.83], [-2.3, 4.61, 23.83], [0.0, 0.0, 25.48], [0.0, 4.61, 25.48], [-0.06, 6.91, 27.17], [-0.02, 2.31, 27.12], [-6.88, 2.16, 28.56], [-6.93, 6.76, 28.71], [-7.01, 4.31, 30.4], [-2.59, 4.83, 30.61], [-9.1, 6.73, 31.03], [-4.61, 4.61, 7.28], [-4.61, 1.98, 7.38], [-4.61, 7.24, 7.4], [-2.3, 6.91, 9.09], [-2.31, 2.3, 9.09], [-2.29, 9.21, 10.72], [-6.93, 9.21, 10.72], [-4.61, 4.61, 12.37], [-4.61, 0.0, 12.37], [-4.61, 2.3, 14.01], [-4.61, 6.91, 14.01], [-2.3, 6.91, 15.65], [-2.3, 2.3, 15.65], [-2.3, 0.0, 17.28], [-6.91, 0.0, 17.28], [-4.61, 4.61, 18.92], [-4.61, 0.0, 18.92], [-4.61, 2.3, 20.57], [-4.61, 6.91, 20.57], [-2.3, 6.91, 22.2], [-2.3, 2.3, 22.2], [-2.3, 0.0, 23.83], [-6.91, 0.0, 23.83], [-4.61, 4.61, 25.48], [-4.61, 0.0, 25.48], [-4.5, 2.3, 27.15], [-4.6, 6.93, 27.19], [-2.34, 7.08, 28.85], [-2.23, 2.58, 28.83], [-1.88, 0.26, 30.49], [-6.9, 9.1, 30.44], [-4.6, 1.9, 30.87], [-0.63, 8.68, 42.77], [-3.4, 0.38, 43.12], [-3.4, 0.38, 39.89], [-0.63, 8.68, 39.85], [-0.63, 8.69, 36.86], [-3.41, 0.38, 36.67], [-3.44, 0.41, 33.38], [-0.6, 8.85, 33.9], [-6.16, 1.3, 42.77], [-8.93, 2.23, 43.12], [-8.93, 2.22, 39.89], [-6.16, 1.3, 39.85], [-6.18, 1.32, 36.83], [-8.93, 2.23, 36.83], [-8.9, 2.17, 32.21], [-6.35, 1.4, 33.85], [-8.0, 4.99, 42.77], [-1.55, 5.91, 43.12], [-1.55, 5.91, 39.89], [-8.01, 4.99, 39.85], [-7.99, 4.97, 36.84], [-1.55, 5.91, 36.7], [-1.53, 5.9, 33.53], [-8.0, 4.8, 33.87], [-4.32, 6.83, 42.77], [-7.08, 7.76, 43.12], [-7.08, 7.75, 39.89], [-4.32, 6.83, 39.85], [-4.33, 6.83, 36.83], [-7.09, 7.76, 36.67], [-7.16, 7.74, 33.38], [-4.35, 6.84, 33.76], [-2.47, 3.15, 42.77], [-5.24, 4.07, 43.12], [-5.24, 4.07, 39.89], [-2.48, 3.14, 39.85], [-2.47, 3.13, 36.84], [-5.23, 4.07, 36.68], [-5.14, 4.07, 33.04], [-2.28, 3.05, 33.84]], "relaxed_positions_A": [[-9.22, 0.0, 7.28], [-9.22, 6.58, 7.38], [-0.0, 2.63, 7.4], [-6.91, 2.3, 9.09], [-6.92, 6.9, 9.09], [-6.9, 4.6, 10.72], [-2.32, 4.6, 10.72], [0.0, 0.0, 12.37], [0.0, 4.61, 12.37], [0.0, 6.91, 14.01], [0.0, 2.3, 14.01], [-6.91, 2.3, 15.65], [-6.91, 6.91, 15.65], [-6.91, 4.61, 17.28], [-2.3, 4.61, 17.28], [0.0, 0.0, 18.92], [0.0, 4.61, 18.92], [0.0, 6.91, 20.57], [0.0, 2.3, 20.57], [-6.91, 2.3, 22.2], [-6.91, 6.91, 22.2], [-6.91, 4.61, 23.83], [-2.3, 4.61, 23.83], [0.0, 0.0, 25.48], [0.0, 4.61, 25.48], [-0.06, 6.9, 27.17], [-0.05, 2.31, 27.09], [-6.9, 2.08, 28.57], [-6.91, 6.62, 28.75], [-7.13, 4.19, 30.41], [-2.81, 4.97, 30.57], [-9.11, 6.77, 31.0], [-4.61, 4.61, 7.28], [-4.61, 1.98, 7.38], [-4.61, 7.24, 7.4], [-2.3, 6.91, 9.09], [-2.31, 2.3, 9.09], [-2.29, 9.21, 10.72], [-6.93, 9.21, 10.72], [-4.61, 4.61, 12.37], [-4.61, 0.0, 12.37], [-4.61, 2.3, 14.01], [-4.61, 6.91, 14.01], [-2.3, 6.91, 15.65], [-2.3, 2.3, 15.65], [-2.3, 0.0, 17.28], [-6.91, 0.0, 17.28], [-4.61, 4.61, 18.92], [-4.61, 0.0, 18.92], [-4.61, 2.3, 20.57], [-4.61, 6.91, 20.57], [-2.3, 6.91, 22.2], [-2.3, 2.3, 22.2], [-2.3, 0.0, 23.83], [-6.91, 0.0, 23.83], [-4.61, 4.61, 25.48], [-4.61, 0.0, 25.48], [-4.48, 2.3, 27.15], [-4.62, 6.93, 27.13], [-2.38, 7.2, 28.86], [-2.2, 2.71, 28.92], [-1.81, 0.35, 30.47], [-6.8, 8.98, 30.42], [-4.61, 1.93, 30.85], [-0.61, 8.69, 42.57], [-3.37, 0.39, 42.93], [-3.37, 0.39, 39.69], [-0.61, 8.68, 39.65], [-0.62, 8.69, 36.75], [-3.39, 0.38, 36.55], [-3.4, 0.41, 33.31], [-0.61, 8.78, 33.83], [-6.14, 1.31, 42.57], [-8.9, 2.23, 42.93], [-8.9, 2.23, 39.69], [-6.14, 1.31, 39.65], [-6.16, 1.31, 36.74], [-8.91, 2.22, 36.66], [-8.84, 2.15, 32.59], [-6.25, 1.37, 33.82], [-7.98, 5.0, 42.57], [-1.53, 5.92, 42.93], [-1.53, 5.92, 39.69], [-7.98, 5.0, 39.65], [-7.98, 4.96, 36.73], [-1.53, 5.91, 36.58], [-1.51, 5.89, 33.45], [-7.96, 4.85, 33.82], [-4.29, 6.84, 42.57], [-7.06, 7.76, 42.93], [-7.06, 7.76, 39.69], [-4.29, 6.84, 39.65], [-4.3, 6.83, 36.71], [-7.07, 7.75, 36.57], [-7.13, 7.74, 33.39], [-4.33, 6.84, 33.68], [-2.45, 3.16, 42.57], [-5.21, 4.08, 42.93], [-5.22, 4.07, 39.69], [-2.45, 3.15, 39.65], [-2.44, 3.13, 36.71], [-5.2, 4.06, 36.56], [-5.13, 4.06, 33.01], [-2.31, 3.08, 33.75]], "largest_force_eV_per_A": 0.048}, "notes_on_the_results": {"known_limit": "Against measurements of liquid metals on crystals with a gap, this method's works of separation did worse than predicting no change. They are those of ideal, clean faces, and can be many times the measured ones, above all on diamond, SiC and nitrides. ", "warnings": ["HgCdTe₂'s bare levels, and so the dipole, are those of its partly filled plane, and may be far from a real surface's. So may the line-up, where the crystals hardly bond.", "The Fermi level has reached r²SCAN's own conduction band, whose carriers hold it back, so the barriers are less sure. The edges are read just behind the relaxed atoms.", "A negative barrier's size isn't reliable, since the edges were corrected after the charge had settled, and the k-mesh misses the band's extremum. It means that there is little or no barrier, and that the other is about the gap.", "The joined cell has rearranged, moving an atom of Hg in HgCdTe₂ by 2.4 Å, and another search could end elsewhere.", "Alone, the slab of HgCdTe₂ has rearranged, moving an atom of Hg by 1.5 Å. Its bare levels are that slab's, and the work is measured against it."]}, "run_times": ["structure search with the learned potential PET-MAD and D3 (104 atoms): 196 s on 16 vCPUs (AMD EPYC).", "r²SCAN+rVV10 potentials and edges of a bulk crystal in our DFT code (4 atoms): 4 s on 16 vCPUs (AMD EPYC).", "HSE06 band edges of a bulk crystal in our DFT code (4 atoms): 8 s on 16 vCPUs (AMD EPYC).", "r²SCAN+rVV10 relaxation of a slab in our DFT code, 3 runs (40 to 104 atoms): 81 to 856 s each on 16 vCPUs (Intel Xeon).", "r²SCAN+rVV10 single point of a slab in our DFT code, 3 runs (40 to 104 atoms): 63 to 541 s each on 16 vCPUs (AMD EPYC, Intel Xeon)."]}